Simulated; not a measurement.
{"material": "Pna2₁ MgSiN₂(010) on P-31m CaSb₂O₆(10-12)", "family": "junctions of semiconductors and insulators", "design": {"substrate": "CaSb2O6", "film": "MgSiN2", "fit": 1}, "method": "One abrupt interface between two stoichiometric slabs in vacuum, at 0 K, with the film strained to the substrate. Indices are on the axes of each space group's standard setting. Each crystal was relaxed beforehand in r²SCAN+rVV10 in VASP. The learned potential PET-MAD ranked its faces and endings, and with D3 chose the arrangement, and but for magnetic metals and some other magnets set the film's thinning and inner displacements and each slab's far face, which DFT holds as they are. r²SCAN+rVV10 in our DFT code (PAW, 480 eV, dipole correction) relaxed up to 6 Å on each side of the interface, and the same atoms of each slab alone, for up to three pairs of endings. The values are those of the pair with the highest work of separation less the cost of its two cuts, which is the potential's less what the bare slabs gain in DFT. Band edges are those of the unstrained bulk crystals in HSE06, plus any spin–orbit shift from r²SCAN in VASP, lined up by the atoms' potentials in each slab's middle, and followed to the interface along any field there.", "check_against_measurements": {"summary": "The valence offsets were compared with published measurements on 103 pairs, whatever face was measured, and the conduction offsets on 40, many of them derived from measured gaps. They were 0.91 and 0.93 eV off (root mean square). Half of the valence offsets were within 0.38 eV, but 19 missed by over 1 eV, and the worst by 3.9 eV. Sorted afterwards, those with a face that is said to be made neutral by a partly filled plane, or with a warning of a field, did no better than predicting no change, and those with a gap of over 6 eV were about 1.2 eV off. The work and the dipole are unchecked. About a fifth of the library was added after this comparison: most of its magnets, ordered alloys and semimetals, every crystal of over 24 atoms, and those with Pr, Nd or a noble gas.", "properties": {"valence offset": {"bar": "missed, with a mean error in a change of 0.92 eV, against a bar of 0.35 and 1.76 for predicting no change", "least_change_taken_as_resolved": "0.95 eV"}, "conduction offset": {"bar": "missed, with a mean error in a change of 0.70 eV, against a bar of 0.35 and 1.42 for predicting no change", "least_change_taken_as_resolved": "0.95 eV"}}}, "warnings": ["Nothing tests how far the two crystals would react in time, or whether this interface could be grown. Other faces, endings or oxygen contents can give very different values."], "caution": "Some of these results are doubtful; see the notes after them.", "substrate": {"formula": "CaSb2O6", "space_group": "P-31m", "lattice_lengths_A": [5.253, 5.253, 4.989], "face": "(10-12)", "cells_in_the_ending": 1, "outer_planes_before_relaxing": "SbO, O₂ at 0.7 Å, CaO at 1.0 Å, O at 1.4 Å (the cut goes through a plane of SbO₂, and leaves it partly filled, with SbO)", "on_the_relaxed_bare_face": "each element's outermost atom lies at a depth of 0.0 Å for O, 0.8 Å for Sb and 1.2 Å for Ca", "hse06_gap_eV": 4.8, "r2scan_rvv10_gap_without_spin_orbit_coupling_eV": 3.64, "spin_orbit_coupling_included": true, "bare_ionisation_energy_eV": 8.83, "bare_electron_affinity_eV": 4.03}, "film": {"formula": "MgSiN2", "space_group": "Pna2_1", "lattice_lengths_A": [5.261, 6.445, 4.974], "face": "(010)", "cells_in_the_ending": 1, "outer_planes_before_relaxing": "MgSiN, N at 0.4 Å, MgSiN at 1.7 Å, N at 2.0 Å", "on_the_relaxed_bare_face": "each element's outermost atom lies at a depth of 0.0 Å for N, 0.2 Å for Mg and 0.5 Å for Si", "note": "The lattice lengths are the unstrained crystal's, and the bare levels the strained film's.", "hse06_gap_eV": 5.59, "r2scan_rvv10_gap_without_spin_orbit_coupling_eV": 4.77, "spin_orbit_coupling_included": false, "bare_ionisation_energy_eV": 6.64, "bare_electron_affinity_eV": 1.05}, "fit": "2 cells of MgSiN₂(010) on 1 of CaSb₂O₆(10-12), with [100] along [1-210], in 54.5 Å² and 177 atoms; the film is strained by +4.3% and −0.1% in the plane and −1.2% along its normal", "values": {"valence_offset_eV": 2.65, "conduction_offset_eV": 3.43, "work_of_separation_J_per_m2": 2.07, "shortest_distance_across_A": 1.73, "interface_dipole_eV": 0.46, "alignment": "staggered (type II), with the lower conduction edge in CaSb₂O₆ and the higher valence edge in MgSiN₂"}, "standard_errors": {"work_of_separation_J_per_m2": 0.02, "valence_offset_eV": 0.21, "conduction_offset_eV": 0.21, "interface_dipole_eV": 0.19, "shortest_distance_across_A": 0.01}, "definitions": {"valence_offset_eV": "The film's valence edge less the substrate's.", "conduction_offset_eV": "The film's conduction edge less the substrate's.", "work_of_separation_J_per_m2": "The energy to part the interface into two relaxed slabs, with the film still strained.", "shortest_distance_across_A": "The shortest distance between an atom of the substrate and one of the film.", "interface_dipole_eV": "How far joining raises the film's levels against the substrate's, from where a common vacuum level puts them.", "standard_errors": "Rough allowances for tied endings, a field in a slab, charge in r²SCAN's bands or a semimetal's gap on the k-mesh. They aren't statistical, and leave out the method's own error."}, "search": ["the learned potential PET-MAD, with D3's dispersion, relaxed 64 placings of 2 pairs of endings, and has a work of separation of 2.20 J/m² for this one", "CaSb₂O₆ ends, before relaxing and in one cell of its face, in SbO, O₂ at 0.7 Å, CaO at 1.0 Å, O at 1.4 Å (the cut goes through a plane of SbO₂, and leaves it partly filled, with SbO)", "MgSiN₂ ends, before relaxing and in one cell of its face, in MgSiN, N at 0.4 Å, MgSiN at 1.7 Å, N at 2.0 Å"], "other_endings": ["in the same DFT with MgSiN₂ ending in another arrangement of the same planes, which ranks 0.07 J/m² behind: valence offset +3.07 eV, conduction offset +3.85 eV, dipole +0.84 eV and work of separation 2.10 J/m², with a bare ionisation energy of 6.60 eV for MgSiN₂ and Si–O nearest across (its joined cell's furthest atom, of O, moved 1.10 Å)", "another pair of endings ties with the first, in this ranking or in the potential's alone, so its values could have come first"], "bonding": "shortest distance across 1.73 Å (Si–O, the film's atom first); contacts within 1.17 times their covalent radii and 0.7 Å of both atoms' shortest: Si–O 1.8 per nm² at 1.73 Å, N–Sb 1.8 per nm² at 1.94 Å, Mg–O 5.5 per nm² at 2.03–2.31 Å, N–Ca 1.8 per nm² at 2.50 Å", "structure": {"cell_A": [[5.253, 0.0, 0.0], [0.0, 10.377, 0.0], [0.0, 0.0, 51.84]], "symbols": "O Sb O O Ca O O Sb O O Sb O O Ca O O Sb O O Sb O O Ca O O Sb O O Sb O O Ca O O Sb O O Sb O O Ca O O Sb O O Sb O O Ca O O Sb O O Sb O O Ca O O Sb O O Sb O O Ca O O Sb O O Sb O O Ca O O Sb O N Si Mg N N Mg Si N N Si Mg N N Mg Si N N Si Mg N N Mg Si N N Si Mg N N Mg Si N N Si Mg N N Mg Si N N Si Mg N N Mg Si N N Si Mg N N Mg Si N N Si Mg N N Mg Si N N Si Mg N N Mg Si N N Si Mg N N Mg Si N N Si Mg N N Mg Si N N Si Mg N N Mg Si N", "substrate_atoms": 81, "positions_from_the_learned_potential_A": [[0.46, 4.65, 6.55], [0.31, 2.86, 7.32], [4.8, 1.28, 6.72], [3.6, 6.51, 7.33], [5.19, 9.67, 7.74], [1.99, 2.41, 7.93], [0.93, 7.49, 7.88], [5.2, 5.73, 8.16], [4.58, 3.85, 8.7], [3.24, 9.0, 8.74], [2.6, 7.09, 8.92], [1.62, 5.38, 9.21], [0.94, 0.02, 9.64], [2.64, 3.29, 9.84], [4.27, 6.44, 9.83], [3.6, 1.06, 10.2], [2.62, 9.73, 10.5], [1.91, 7.88, 10.64], [0.7, 2.53, 11.04], [5.24, 0.68, 11.26], [4.28, 9.32, 11.52], [3.61, 4.02, 11.84], [5.24, 7.16, 11.91], [1.66, 0.02, 12.13], [0.97, 5.05, 12.41], [5.25, 3.34, 12.71], [4.56, 1.48, 12.94], [3.32, 6.52, 13.21], [2.63, 4.67, 13.44], [1.66, 2.95, 13.74], [0.97, 7.99, 14.02], [2.63, 0.81, 14.17], [4.29, 4.01, 14.32], [3.59, 9.04, 14.59], [2.63, 7.33, 14.9], [1.93, 5.47, 15.13], [0.69, 0.13, 15.4], [0.0, 8.66, 15.63], [4.29, 6.94, 15.93], [3.59, 1.6, 16.2], [5.25, 4.8, 16.36], [1.66, 7.99, 16.51], [0.97, 2.66, 16.78], [5.25, 0.94, 17.09], [4.56, 9.46, 17.31], [3.32, 4.12, 17.59], [2.63, 2.27, 17.81], [1.66, 0.55, 18.12], [0.97, 5.59, 18.39], [2.63, 8.79, 18.54], [4.29, 1.61, 18.7], [3.59, 6.64, 18.97], [2.63, 4.93, 19.27], [1.93, 3.07, 19.5], [0.69, 8.11, 19.77], [0.0, 6.26, 20.0], [4.29, 4.54, 20.3], [3.62, 9.57, 20.59], [0.02, 2.39, 20.68], [1.66, 5.61, 20.89], [0.99, 0.26, 21.2], [0.02, 8.91, 21.47], [4.56, 7.06, 21.71], [3.35, 1.74, 21.95], [2.66, 10.25, 22.2], [1.69, 8.52, 22.52], [1.05, 3.3, 22.73], [2.57, 6.36, 22.84], [4.31, 9.58, 23.1], [3.63, 4.32, 23.41], [2.69, 2.56, 23.63], [2.02, 0.68, 23.89], [0.61, 5.87, 24.22], [0.07, 3.9, 24.35], [4.36, 2.16, 24.61], [3.33, 6.51, 26.22], [0.12, 0.15, 25.1], [1.7, 3.15, 25.21], [0.23, 8.41, 25.79], [0.0, 6.51, 26.0], [5.03, 4.46, 26.2], [3.65, 1.28, 45.29], [5.09, 0.69, 44.8], [3.62, 3.29, 45.1], [0.19, 9.42, 44.86], [0.76, 1.61, 43.71], [2.61, 0.77, 43.6], [0.86, 3.37, 43.52], [2.54, 9.01, 43.34], [5.16, 9.0, 42.1], [3.48, 3.34, 41.93], [0.02, 0.79, 41.88], [3.36, 1.58, 41.75], [2.86, 9.36, 40.53], [0.94, 3.37, 40.35], [2.74, 0.74, 40.34], [1.06, 1.22, 40.15], [3.69, 1.22, 38.93], [0.12, 0.74, 38.75], [3.57, 3.37, 38.74], [0.23, 9.36, 38.56], [0.75, 1.58, 37.35], [2.66, 0.78, 37.16], [0.85, 3.34, 37.16], [2.53, 8.99, 36.97], [5.16, 8.99, 35.75], [3.48, 3.34, 35.56], [0.03, 0.78, 35.56], [3.37, 1.58, 35.37], [2.86, 9.36, 34.16], [0.94, 3.37, 33.98], [2.74, 0.74, 33.97], [1.06, 1.22, 33.78], [3.69, 1.22, 32.56], [0.11, 0.74, 32.37], [3.57, 3.37, 32.37], [0.24, 9.36, 32.21], [0.71, 1.58, 30.97], [2.63, 0.8, 30.83], [0.83, 3.34, 30.77], [2.56, 9.01, 30.62], [5.19, 9.07, 29.42], [3.43, 3.42, 29.19], [5.19, 0.84, 29.13], [3.31, 1.65, 28.99], [2.89, 9.44, 27.87], [1.01, 3.27, 27.32], [2.45, 0.67, 27.93], [0.97, 1.1, 27.34], [3.65, 6.47, 45.29], [5.09, 5.88, 44.8], [3.62, 8.48, 45.1], [0.19, 4.23, 44.86], [0.76, 6.8, 43.71], [2.61, 5.96, 43.6], [0.86, 8.56, 43.52], [2.54, 3.82, 43.34], [5.16, 3.81, 42.1], [3.48, 8.53, 41.93], [0.02, 5.97, 41.88], [3.36, 6.77, 41.75], [2.86, 4.18, 40.53], [0.94, 8.56, 40.35], [2.74, 5.93, 40.34], [1.06, 6.41, 40.15], [3.69, 6.41, 38.93], [0.12, 5.93, 38.75], [3.57, 8.56, 38.74], [0.23, 4.17, 38.56], [0.75, 6.76, 37.35], [2.66, 5.97, 37.16], [0.85, 8.52, 37.16], [2.53, 3.81, 36.97], [5.16, 3.81, 35.75], [3.48, 8.52, 35.56], [0.03, 5.97, 35.56], [3.37, 6.77, 35.37], [2.86, 4.18, 34.16], [0.94, 8.56, 33.98], [2.74, 5.93, 33.97], [1.06, 6.41, 33.78], [3.69, 6.41, 32.56], [0.11, 5.93, 32.38], [3.58, 8.55, 32.37], [0.21, 4.18, 32.2], [0.75, 6.78, 30.99], [2.66, 5.96, 30.79], [0.87, 8.54, 30.79], [2.52, 3.8, 30.66], [5.14, 3.78, 29.37], [3.53, 8.56, 29.21], [0.02, 5.88, 29.24], [3.44, 6.81, 29.01], [2.69, 4.3, 27.94], [0.98, 8.71, 27.62], [2.67, 5.96, 27.7], [1.06, 6.59, 27.64]], "relaxed_positions_A": [[0.46, 4.65, 6.55], [0.31, 2.86, 7.32], [4.8, 1.28, 6.72], [3.6, 6.51, 7.33], [5.19, 9.67, 7.74], [1.99, 2.41, 7.93], [0.93, 7.49, 7.88], [5.2, 5.73, 8.16], [4.58, 3.85, 8.7], [3.24, 9.0, 8.74], [2.6, 7.09, 8.92], [1.62, 5.38, 9.21], [0.94, 0.02, 9.64], [2.64, 3.29, 9.84], [4.27, 6.44, 9.83], [3.6, 1.06, 10.2], [2.62, 9.73, 10.5], [1.91, 7.88, 10.64], [0.7, 2.53, 11.04], [5.24, 0.68, 11.26], [4.28, 9.32, 11.52], [3.61, 4.02, 11.84], [5.24, 7.16, 11.91], [1.66, 0.02, 12.13], [0.97, 5.05, 12.41], [5.25, 3.34, 12.71], [4.56, 1.48, 12.94], [3.32, 6.52, 13.21], [2.63, 4.67, 13.44], [1.66, 2.95, 13.74], [0.97, 7.99, 14.02], [2.63, 0.81, 14.17], [4.29, 4.01, 14.32], [3.59, 9.04, 14.59], [2.63, 7.33, 14.9], [1.93, 5.47, 15.13], [0.69, 0.13, 15.4], [0.0, 8.66, 15.63], [4.29, 6.94, 15.93], [3.59, 1.6, 16.2], [5.25, 4.8, 16.36], [1.66, 7.99, 16.51], [0.97, 2.66, 16.78], [5.25, 0.94, 17.09], [4.56, 9.46, 17.31], [3.32, 4.12, 17.59], [2.63, 2.27, 17.81], [1.66, 0.55, 18.12], [0.97, 5.59, 18.39], [2.63, 8.79, 18.54], [4.29, 1.61, 18.7], [3.59, 6.64, 18.97], [2.63, 4.93, 19.27], [1.93, 3.07, 19.5], [0.69, 8.11, 19.77], [0.0, 6.26, 20.0], [4.29, 4.54, 20.3], [3.61, 9.57, 20.57], [0.02, 2.39, 20.72], [1.67, 5.61, 20.88], [0.98, 0.24, 21.16], [0.01, 8.91, 21.47], [4.55, 7.05, 21.69], [3.33, 1.73, 21.91], [2.65, 10.24, 22.17], [1.68, 8.51, 22.49], [1.03, 3.29, 22.69], [2.57, 6.36, 22.91], [4.29, 9.57, 23.07], [3.62, 4.3, 23.36], [2.67, 2.55, 23.6], [1.99, 0.67, 23.85], [0.59, 5.85, 24.17], [0.06, 3.88, 24.33], [4.35, 2.14, 24.55], [3.31, 6.49, 26.13], [0.11, 0.15, 25.14], [1.69, 3.12, 25.16], [0.23, 8.39, 25.72], [-0.01, 6.5, 25.96], [5.02, 4.45, 26.15], [3.65, 1.29, 45.25], [5.09, 0.69, 44.75], [3.62, 3.3, 45.05], [0.19, 9.43, 44.82], [0.76, 1.62, 43.66], [2.61, 0.78, 43.56], [0.87, 3.38, 43.47], [2.54, 9.01, 43.3], [5.16, 9.01, 42.06], [3.48, 3.34, 41.89], [0.02, 0.79, 41.84], [3.36, 1.59, 41.7], [2.86, 9.37, 40.49], [0.94, 3.38, 40.31], [2.74, 0.75, 40.3], [1.06, 1.23, 40.11], [3.69, 1.22, 38.89], [0.12, 0.75, 38.7], [3.57, 3.38, 38.69], [0.24, 9.37, 38.52], [0.75, 1.58, 37.3], [2.66, 0.78, 37.12], [0.86, 3.34, 37.11], [2.53, 9.0, 36.92], [5.16, 9.0, 35.71], [3.48, 3.34, 35.52], [0.03, 0.78, 35.51], [3.37, 1.58, 35.33], [2.86, 9.37, 34.12], [0.94, 3.38, 33.94], [2.74, 0.75, 33.93], [1.06, 1.23, 33.74], [3.69, 1.22, 32.52], [0.12, 0.75, 32.33], [3.57, 3.38, 32.33], [0.24, 9.37, 32.15], [0.72, 1.57, 30.92], [2.64, 0.8, 30.79], [0.83, 3.34, 30.73], [2.56, 9.0, 30.56], [5.19, 9.06, 29.36], [3.43, 3.42, 29.13], [5.19, 0.83, 29.1], [3.31, 1.65, 28.93], [2.9, 9.44, 27.79], [0.98, 3.28, 27.34], [2.45, 0.66, 27.87], [0.96, 1.1, 27.29], [3.65, 6.48, 45.25], [5.09, 5.88, 44.75], [3.62, 8.49, 45.05], [0.19, 4.24, 44.82], [0.76, 6.81, 43.66], [2.61, 5.97, 43.56], [0.87, 8.57, 43.47], [2.54, 3.82, 43.3], [5.16, 3.82, 42.06], [3.48, 8.53, 41.89], [0.02, 5.98, 41.84], [3.36, 6.77, 41.7], [2.86, 4.18, 40.49], [0.94, 8.57, 40.31], [2.74, 5.94, 40.3], [1.06, 6.41, 40.11], [3.69, 6.41, 38.89], [0.12, 5.94, 38.7], [3.57, 8.57, 38.69], [0.24, 4.18, 38.52], [0.75, 6.77, 37.3], [2.66, 5.97, 37.12], [0.86, 8.53, 37.11], [2.53, 3.81, 36.92], [5.16, 3.81, 35.71], [3.48, 8.53, 35.52], [0.03, 5.97, 35.51], [3.37, 6.77, 35.33], [2.86, 4.18, 34.12], [0.94, 8.57, 33.94], [2.74, 5.94, 33.93], [1.06, 6.41, 33.74], [3.69, 6.41, 32.52], [0.12, 5.94, 32.34], [3.58, 8.56, 32.33], [0.22, 4.18, 32.13], [0.75, 6.78, 30.94], [2.66, 5.98, 30.75], [0.87, 8.54, 30.75], [2.52, 3.81, 30.59], [5.14, 3.77, 29.3], [3.54, 8.56, 29.15], [0.03, 5.89, 29.21], [3.44, 6.81, 28.93], [2.7, 4.28, 27.87], [1.0, 8.69, 27.58], [2.67, 5.95, 27.64], [1.06, 6.58, 27.58]], "largest_force_eV_per_A": 0.052}, "notes_on_the_results": {"warnings": ["CaSb₂O₆'s bare levels, and so the dipole, are those of its partly filled plane, and may be far from a real surface's. So may the line-up, where the crystals hardly bond.", "The joined cell has rearranged, moving an atom of O in CaSb₂O₆ by 1.4 Å, and another search could end elsewhere."]}, "run_times": ["structure search with the learned potential PET-MAD and D3 (177 atoms): 737 s on 16 vCPUs (AMD EPYC).", "r²SCAN+rVV10 potentials and edges of a bulk crystal in our DFT code, 2 runs (9 to 16 atoms): 4 to 6 s each on 16 vCPUs (AMD EPYC).", "HSE06 band edges of a bulk crystal in our DFT code, 2 runs (9 to 16 atoms): 10 to 16 s each on 16 vCPUs (AMD EPYC).", "r²SCAN+rVV10 relaxation of a slab in our DFT code, 5 runs (81 to 177 atoms): 36 to 1,282 s each on 16 vCPUs (AMD EPYC, Intel Xeon).", "r²SCAN+rVV10 single point of a slab in our DFT code, 5 runs (81 to 177 atoms): 25 to 258 s each on 16 vCPUs (AMD EPYC, Intel Xeon)."]}